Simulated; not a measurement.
{"series": "Ordered monolayers: R–COOH → RCOO* + H*; bare anatase TiO₂(101); 2.58 molecules per nm²", "what_changes": "the tail", "about": "These values are gathered from the members' own records, and the series may have further members that aren't given here. A pair of members is compared in the methods that have both. The methods disagree on it if two put it in opposite orders, each by more than any stated margin, and it's otherwise too close to tell if one is within that margin. Signs are counted likewise. A percentage is null where the mean size is within the margin. Agreement between methods doesn't show that they're right.", "quantities": [{"quantity": "the energy of the equation, per molecule, in eV", "methods_and_checks": ["Plane-wave PAW DFT in VASP 6.6.1, at 0 K with no vibrations. rev-vdW-DF2 relaxed the structures, and r²SCAN+rVV10, optB88-vdW and BEEF-vdW are single points on those. These calculations missed our marks against measured monolayers, as their changes of work function are off by 69 to 87%, mostly too negative, and their energies are unchecked. A second, harder search of 55 random layers found a packing over 0.1 eV lower for 3 of them, by up to 0.3 eV (16%). It moved their changes of work function, which depend strongly on the packing, by about 0.14 eV (12%) on average, and by up to 1.6 eV."], "members": [{"member": "R = ethyl", "rev-vdW-DF2": -1.38, "r²SCAN+rVV10": -1.6, "optB88-vdW": -1.58, "BEEF-vdW": -0.97}, {"member": "R = butyl", "rev-vdW-DF2": -1.57, "r²SCAN+rVV10": -1.78, "optB88-vdW": -1.84, "BEEF-vdW": -1.13}, {"member": "R = 1H,1H,2H,2H-perfluorohexyl", "rev-vdW-DF2": -1.76, "r²SCAN+rVV10": -2.04, "optB88-vdW": -2.16, "BEEF-vdW": -1.45}, {"member": "R = pentafluorophenyl", "rev-vdW-DF2": -1.72, "r²SCAN+rVV10": -2.0, "optB88-vdW": -2.05, "BEEF-vdW": -1.32}, {"member": "R = phenyl", "rev-vdW-DF2": -1.51, "r²SCAN+rVV10": -1.75, "optB88-vdW": -1.76, "BEEF-vdW": -1.09}, {"member": "R = benzyl", "rev-vdW-DF2": -1.74, "r²SCAN+rVV10": -1.99, "optB88-vdW": -2.04, "BEEF-vdW": -1.27}, {"member": "R = octyl", "rev-vdW-DF2": -1.83, "r²SCAN+rVV10": -2.03, "optB88-vdW": -2.23, "BEEF-vdW": -1.4}, {"member": "R = 1H,1H,2H,2H-perfluorodecyl", "rev-vdW-DF2": -1.99, "r²SCAN+rVV10": -2.33, "optB88-vdW": -2.61, "BEEF-vdW": -1.75}, {"member": "R = 11-aminoundecyl", "rev-vdW-DF2": -2.14, "r²SCAN+rVV10": -2.36, "optB88-vdW": -2.67, "BEEF-vdW": -1.62}, {"member": "R = 11-hydroxyundecyl", "rev-vdW-DF2": -2.19, "r²SCAN+rVV10": -2.41, "optB88-vdW": -2.72, "BEEF-vdW": -1.7}, {"member": "R = undec-10-enyl", "rev-vdW-DF2": -2.0, "r²SCAN+rVV10": -2.22, "optB88-vdW": -2.48, "BEEF-vdW": -1.52}, {"member": "R = undecyl", "rev-vdW-DF2": -2.04, "r²SCAN+rVV10": -2.27, "optB88-vdW": -2.54, "BEEF-vdW": -1.53}, {"member": "R = 12,12,12-trifluorododecyl", "rev-vdW-DF2": -2.22, "r²SCAN+rVV10": -2.42, "optB88-vdW": -2.78, "BEEF-vdW": -1.82}, {"member": "R = biphenyl-4-yl", "rev-vdW-DF2": -1.78, "r²SCAN+rVV10": -2.03, "optB88-vdW": -2.16, "BEEF-vdW": -1.32}, {"member": "R = dodecyl", "rev-vdW-DF2": -2.15, "r²SCAN+rVV10": -2.35, "optB88-vdW": -2.68, "BEEF-vdW": -1.69}, {"member": "R = octadecyl", "rev-vdW-DF2": -2.68, "r²SCAN+rVV10": -2.87, "optB88-vdW": -3.42, "BEEF-vdW": -2.11}], "agreement": {"margin": 0.1, "all methods": {"on_each_member's_sign": {"agree": 16, "disagree": 0}, "on_each_pair's_order": {"agree": 91, "disagree": 1, "too_close_to_tell": 28}}, "r²SCAN+rVV10 against rev-vdW-DF2": {"on_each_member's_sign": {"agree": 16, "disagree": 0}, "on_each_pair's_order": {"agree": 94, "disagree": 0, "too_close_to_tell": 26}, "mean_difference": -0.234, "mean_absolute_difference_as_percent_of_the_mean_size": 12.2, "mean_absolute_difference_in_changes_between_members_as_percent_of_their_mean_size": 11.3}, "optB88-vdW against rev-vdW-DF2": {"on_each_member's_sign": {"agree": 16, "disagree": 0}, "on_each_pair's_order": {"agree": 98, "disagree": 0, "too_close_to_tell": 22}, "mean_difference": -0.439, "mean_absolute_difference_as_percent_of_the_mean_size": 22.9, "mean_absolute_difference_in_changes_between_members_as_percent_of_their_mean_size": 46.6}, "BEEF-vdW against rev-vdW-DF2": {"on_each_member's_sign": {"agree": 16, "disagree": 0}, "on_each_pair's_order": {"agree": 92, "disagree": 1, "too_close_to_tell": 27}, "mean_difference": 0.438, "mean_absolute_difference_as_percent_of_the_mean_size": 22.8, "mean_absolute_difference_in_changes_between_members_as_percent_of_their_mean_size": 23.7}}}, {"quantity": "the change of work function, in eV", "methods_and_checks": ["Plane-wave PAW DFT in VASP 6.6.1, at 0 K with no vibrations. rev-vdW-DF2 relaxed the structures, and r²SCAN+rVV10, optB88-vdW and BEEF-vdW are single points on those. These calculations missed our marks against measured monolayers, as their changes of work function are off by 69 to 87%, mostly too negative, and their energies are unchecked. A second, harder search of 55 random layers found a packing over 0.1 eV lower for 3 of them, by up to 0.3 eV (16%). It moved their changes of work function, which depend strongly on the packing, by about 0.14 eV (12%) on average, and by up to 1.6 eV."], "members": [{"member": "R = ethyl", "rev-vdW-DF2": -1.56, "r²SCAN+rVV10": -1.56, "optB88-vdW": -1.55, "BEEF-vdW": -1.48}, {"member": "R = butyl", "rev-vdW-DF2": -1.31, "r²SCAN+rVV10": -1.3, "optB88-vdW": -1.3, "BEEF-vdW": -1.23}, {"member": "R = 1H,1H,2H,2H-perfluorohexyl", "rev-vdW-DF2": 0.04, "r²SCAN+rVV10": 0.06, "optB88-vdW": 0.05, "BEEF-vdW": 0.11}, {"member": "R = pentafluorophenyl", "rev-vdW-DF2": -0.62, "r²SCAN+rVV10": -0.6, "optB88-vdW": -0.61, "BEEF-vdW": -0.54}, {"member": "R = phenyl", "rev-vdW-DF2": -1.47, "r²SCAN+rVV10": -1.47, "optB88-vdW": -1.48, "BEEF-vdW": -1.4}, {"member": "R = benzyl", "rev-vdW-DF2": -1.29, "r²SCAN+rVV10": -1.29, "optB88-vdW": -1.29, "BEEF-vdW": -1.23}, {"member": "R = octyl", "rev-vdW-DF2": -1.35, "r²SCAN+rVV10": -1.35, "optB88-vdW": -1.34, "BEEF-vdW": -1.28}, {"member": "R = 1H,1H,2H,2H-perfluorodecyl", "rev-vdW-DF2": -0.58, "r²SCAN+rVV10": -0.55, "optB88-vdW": -0.57, "BEEF-vdW": -0.51}, {"member": "R = 11-aminoundecyl", "rev-vdW-DF2": -1.32, "r²SCAN+rVV10": -1.32, "optB88-vdW": -1.32, "BEEF-vdW": -1.25}, {"member": "R = 11-hydroxyundecyl", "rev-vdW-DF2": -1.26, "r²SCAN+rVV10": -1.26, "optB88-vdW": -1.26, "BEEF-vdW": -1.19}, {"member": "R = undec-10-enyl", "rev-vdW-DF2": -1.28, "r²SCAN+rVV10": -1.27, "optB88-vdW": -1.27, "BEEF-vdW": -1.21}, {"member": "R = undecyl", "rev-vdW-DF2": -1.42, "r²SCAN+rVV10": -1.43, "optB88-vdW": -1.42, "BEEF-vdW": -1.35}, {"member": "R = 12,12,12-trifluorododecyl", "rev-vdW-DF2": -0.9, "r²SCAN+rVV10": -0.89, "optB88-vdW": -0.9, "BEEF-vdW": -0.83}, {"member": "R = biphenyl-4-yl", "rev-vdW-DF2": -1.34, "r²SCAN+rVV10": -1.33, "optB88-vdW": -1.35, "BEEF-vdW": -1.28}, {"member": "R = dodecyl", "rev-vdW-DF2": -1.13, "r²SCAN+rVV10": -1.13, "optB88-vdW": -1.13, "BEEF-vdW": -1.06}, {"member": "R = octadecyl", "rev-vdW-DF2": -1.08, "r²SCAN+rVV10": -1.08, "optB88-vdW": -1.07, "BEEF-vdW": -1.01}], "agreement": {"margin": 0.3, "all methods": {"on_each_member's_sign": {"agree": 15, "disagree": 0, "too_close_to_tell": 1}, "on_each_pair's_order": {"agree": 55, "disagree": 0, "too_close_to_tell": 65}}, "r²SCAN+rVV10 against rev-vdW-DF2": {"on_each_member's_sign": {"agree": 15, "disagree": 0, "too_close_to_tell": 1}, "on_each_pair's_order": {"agree": 55, "disagree": 0, "too_close_to_tell": 65}, "mean_difference": 0.00625, "mean_absolute_difference_as_percent_of_the_mean_size": 0.7, "mean_absolute_difference_in_changes_between_members_as_percent_of_their_mean_size": 2.6}, "optB88-vdW against rev-vdW-DF2": {"on_each_member's_sign": {"agree": 15, "disagree": 0, "too_close_to_tell": 1}, "on_each_pair's_order": {"agree": 55, "disagree": 0, "too_close_to_tell": 65}, "mean_difference": 0.00375, "mean_absolute_difference_as_percent_of_the_mean_size": 0.6, "mean_absolute_difference_in_changes_between_members_as_percent_of_their_mean_size": 1.8}, "BEEF-vdW against rev-vdW-DF2": {"on_each_member's_sign": {"agree": 15, "disagree": 0, "too_close_to_tell": 1}, "on_each_pair's_order": {"agree": 55, "disagree": 0, "too_close_to_tell": 65}, "mean_difference": 0.0706, "mean_absolute_difference_as_percent_of_the_mean_size": 6.3, "mean_absolute_difference_in_changes_between_members_as_percent_of_their_mean_size": 1.3}}}]}